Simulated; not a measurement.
{"property": "segregation of a dopant, solute or vacancy to a planar fault", "host": "CdSe", "host_structure": "wurtzite", "fault": "I2 stacking fault on (0 0 0 1)", "guest": "Br on a site of Se, at a charge of +1", "series": ["Guests on sites of Se at the I2 stacking fault on (0 0 0 1) in wurtzite CdSe"], "definition": "A segregation energy is that of the cell with the guest at a site, less that with it at the reference, 13.7 Å from the fault's middle. A negative one means that the fault binds the guest. The cell has a uniform background of opposite charge, and no free carriers. The record is for this charge alone, which needn't be the stable one. The fault is polar: in r²SCAN an electron's potential energy steps by −0.051 eV across it, as the height rises towards the cation face. So a positive guest lies 0.051 eV higher anywhere above the fault, until free carriers screen the step. Its energies are shifted to count from the crystal on the other side, with the repeated cell's own field taken out. Every method takes r²SCAN's step, so they agree more than they otherwise would. ", "method": "r²SCAN in VASP 6.6.1, with plane waves and PAW, in a fixed periodic cell of 192 sites, in which the faults lie 28 Å apart and the guest 15.1 Å from its images. The learned potential PET-MAD, which knows no charge, relaxed 20 starts, with the guest or its neighbours pushed off each site. r²SCAN relaxed every atom, from each ideal site, shaken and without symmetry. It took the PAW files Se, Cd and Br, and our own optimiser moved the atoms. Any Bader charges are critic2's, on VASP's grid, and any moments are within the PAW spheres. The plane waves had a cutoff of 350 eV, with Gaussian smearing of 0.01 eV, and energies are taken to zero width. The k-mesh was 2×2×1, shifted off Γ. Each final structure was run with and without spin, unless it had closed shells and a gap of over 0.4 eV, and the lower state kept. HSE06 and PBEsol repeated the main sites as single points on r²SCAN's structures, at 350 and 350 eV. The structures were scaled by 0.992 for PBEsol, which brings the pure host to that functional's own volume. HSE06 began from r²SCAN's spin, at the one k-point (¼, ¼, ¼) and with a coarser grid for the orbitals, and its energies add r²SCAN's change from those to its own mesh and grid. There is no spin–orbit coupling, and no vibration or temperature. Neighbours are listed out to 3.24 Å, or to 1.22 times the nearest one's distance if that is more. The clean fault's and the perfect crystal's values are from smaller cells, with their own meshes and cutoffs. VASP's warning BRMIX is harmless where it comes from starting a charged cell with neutral atoms' densities.", "known_errors": "No segregation energy has been checked against a measurement. Wider or longer cells moved ten guests' energies by 0.003 eV (3%) on average, and at most by 0.019. A search with about three times the starts, and harder shakes, changed one of 32 cases drawn at random by over 0.01 eV: an interstitial H, by 0.08. None of those guests had a lone pair. Any checks and tests that are quoted were made in another program, our DFT code, on like cells. On 33 cases in semiconductors, the two programs' segregation energies differed on average by 0.005 eV (2%) in r²SCAN and 0.004 (2%) in HSE06, and at most by 0.04 of 1.5 eV.", "segregation_energy_on_the_site_nearest_the_fault's_middle_eV": {"r2SCAN": 0.025, "HSE06": 0.021, "PBEsol": 0.025}, "agreement": "The methods agree on the sign. They span 0.004, or 17% of their mean size.", "lowest_site_near_the_fault": {"height_ang": -3.98, "segregation_energy_eV": {"r2SCAN": 0.003, "HSE06": -0.003, "PBEsol": 0.003}}, "sites": [{"height_ang": -0.44, "segregation_energy_eV": {"r2SCAN": 0.025, "HSE06": 0.021, "PBEsol": 0.025}, "r2SCAN": {"without_the_guest": {"stacking": "cubic", "neighbours_ang": "4 Cd at 2.660"}, "neighbours_ang": "3 Cd at 2.908, 1 Cd at 2.937", "move_off_the_site_ang": 0.01, "bader_charge_e": -0.6, "gap_on_a_mesh_that_misses_the_band_edges_eV": 1.64}}, {"height_ang": 3.1, "segregation_energy_eV": {"r2SCAN": 0.05, "HSE06": 0.049, "PBEsol": 0.049}, "r2SCAN": {"without_the_guest": {"stacking": "cubic", "neighbours_ang": "4 Cd at 2.662"}, "neighbours_ang": "3 Cd at 2.915, 1 Cd at 2.924", "move_off_the_site_ang": 0.01, "bader_charge_e": -0.6, "gap_on_a_mesh_that_misses_the_band_edges_eV": 1.63}}, {"height_ang": -3.98, "segregation_energy_eV": {"r2SCAN": 0.003, "HSE06": -0.003, "PBEsol": 0.003}, "r2SCAN": {"without_the_guest": {"stacking": "hexagonal", "neighbours_ang": "3 Cd at 2.658, 1 Cd at 2.664"}, "neighbours_ang": "3 Cd at 2.908, 1 Cd at 2.925", "move_off_the_site_ang": 0.01, "bader_charge_e": -0.6, "gap_on_a_mesh_that_misses_the_band_edges_eV": 1.66}}, {"height_ang": -11.07, "segregation_energy_eV": {"r2SCAN": 0.0}, "r2SCAN": {"without_the_guest": {"stacking": "hexagonal", "neighbours_ang": "4 Cd at 2.661"}, "neighbours_ang": "3 Cd at 2.908, 1 Cd at 2.934", "move_off_the_site_ang": 0.01, "bader_charge_e": -0.6, "gap_on_a_mesh_that_misses_the_band_edges_eV": 1.7}}, {"height_ang": 13.74, "role": "the reference", "stands_at_eV": 0.051, "r2SCAN": {"without_the_guest": {"stacking": "hexagonal", "neighbours_ang": "4 Cd at 2.661"}, "neighbours_ang": "3 Cd at 2.911, 1 Cd at 2.934", "move_off_the_site_ang": 0.01, "bader_charge_e": -0.6, "gap_on_a_mesh_that_misses_the_band_edges_eV": 1.69}}], "clean_fault_r2SCAN": {"energy_mJ_per_m2": 1.7, "expansion_along_the_normal_ang": 0.0, "volume_for_each_site_ang3": 29.0}, "perfect_crystal_r2SCAN": {"space_group": "P6_3mc (186)", "unstrained_cell_to_which_the_indices_refer": {"a_ang": 4.347, "b_ang": 4.347, "c_ang": 7.089, "alpha": 90.0, "beta": 90.0, "gamma": 120.0}, "bulk_modulus_at_fixed_shape_and_sites_GPa": 52, "unstrained_gap_on_its_own_denser_mesh_eV": 1.08}, "structures_r2SCAN": {"about": "The atoms are those nearest the guest, in Å from it, with z along the fault's normal.", "cell_ang": [[13.04, -7.529, 0.0], [0.0, 15.057, 0.0], [-2.173, -1.255, 28.355]], "at_a_height_of_-0.44_ang": ["Br 0.000 0.000 0.000", "Cd 0.001 -2.741 0.968", "Cd -2.375 1.370 0.969", "Cd 2.377 1.371 0.969", "Cd -0.005 0.000 -2.937", "Se -2.155 1.249 3.572", "Se 2.197 -1.270 -3.540", "Se 0.006 -2.494 3.573", "Se -2.200 -3.762 -0.016", "Se -2.159 3.785 -0.016", "Se -0.004 2.542 -3.541", "Se 2.159 3.786 -0.017", "Se 2.200 -3.763 -0.017", "Se -4.359 -0.024 -0.016", "Se 4.360 -0.025 -0.017", "Se -2.206 -1.271 -3.541", "Se 2.168 1.249 3.573"], "at_the_reference": ["Br 0.000 0.000 0.000", "Cd -2.377 -1.372 0.965", "Cd 2.378 -1.374 0.965", "Cd -0.003 2.748 0.965", "Cd -0.012 -0.005 -2.934", "Se 2.192 -1.276 -3.537", "Se -0.011 2.538 -3.537", "Se 4.358 0.028 -0.014", "Se 2.202 3.761 -0.014", "Se -2.156 -3.789 -0.013", "Se 2.153 -3.791 -0.013", "Se -4.361 0.028 -0.013", "Se -2.208 3.762 -0.014", "Se -2.214 -1.276 -3.537", "Se -2.172 -1.254 3.572", "Se 0.002 2.514 3.573", "Se 2.178 -1.255 3.574", "Cd 0.004 0.002 4.452"]}, "run_times": ["r²SCAN relaxation of the perfect crystal, in VASP (4 atoms): 225 s on 16 vCPUs (AMD EPYC).", "r²SCAN relaxation of a fault, with single points of it and of the perfect crystal, in VASP, 2 runs (16 to 28 atoms): 248 to 739 s each on 32 vCPUs (AMD EPYC).", "a search of a guest's sites and forms on the learned potential PET-MAD (192 atoms): 115 s on 16 vCPUs (AMD EPYC).", "r²SCAN runs of the wide cell without a guest, in VASP, 2 runs (192 atoms): 1,758 to 6,526 s each on 32 vCPUs (AMD EPYC).", "r²SCAN relaxation and single point of a guest at one site, in VASP, 5 runs (192 atoms): 4,754 to 11,556 s each on 32 vCPUs (AMD EPYC).", "HSE06 single points on r²SCAN's structures, in VASP, 4 runs (192 atoms): 7,876 to 9,768 s each on 32 vCPUs (AMD EPYC).", "PBEsol search for the perfect crystal's volume, in VASP (4 atoms): 29 s on 16 vCPUs (Intel Xeon).", "PBEsol single points on r²SCAN's structures, in VASP, 4 runs (192 atoms): 500 to 828 s each on 32 vCPUs (AMD EPYC)."]}